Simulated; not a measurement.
{"material": "I4/mcm Mo₂B(101) on C2/c Nb₂O₅(100)", "family": "metals on semiconductors and insulators", "design": {"substrate": "Nb2O5", "film": "Mo2B", "fit": 1}, "method": "One abrupt interface between two stoichiometric slabs in vacuum, at 0 K, with the film strained to the substrate. Indices are on the axes of each space group's standard setting. Each crystal was relaxed beforehand in r²SCAN+rVV10 in VASP. The learned potential PET-MAD ranked its faces and endings, and with D3 chose the arrangement, and but for magnetic metals and some other magnets set the film's thinning and inner displacements and each slab's far face, which DFT holds as they are. r²SCAN+rVV10 in our DFT code (PAW, 480 eV, dipole correction) relaxed up to 6 Å on each side of the interface, and the same atoms of each slab alone, for up to three pairs of endings. The values are those of the pair with the highest work of separation less the cost of its two cuts, which is the potential's less what the bare slabs gain in DFT. Band edges are those of the unstrained bulk crystals in HSE06, plus any spin–orbit shift from r²SCAN in VASP, lined up by the atoms' potentials in each slab's middle, and followed to the interface along any field there.", "check_against_measurements": {"summary": "The barriers were compared with published measurements on 249 pairs, whatever face was measured and with a pair's two barriers related by its measured gap, and were 0.45 eV off for electrons and 0.53 for holes (root mean square), with the largest misses on wide gaps. Their differences between two substrates under one metal beat predicting none, though for electrons only narrowly without the gaps of over 5 eV, but those between two metals on one substrate didn't: they were 0.44 eV off against 0.38, though 70% of those measured at 0.2 eV or more had the right sign. The works were compared with those of 62 pairs, mostly from liquid drops on ceramics or glass and then raised by 28% (the median by which the solid metals' calculated surface energies exceed their liquids' measured surface tensions), and were 0.76 J/m² too high on average, most of all on nitrides, SiC and diamond, and their differences were worse than predicting none (1.04 against 0.54 J/m²). The dipole is unchecked. Where two metals' barriers were calculated to differ by 0.65 eV or more, the measured difference was typically a third of that, so a ranking of metals is the calculation's, and may not hold in real contacts. The 25 electron barriers that were calculated at 0.6 eV or less, with 1.5 eV or more for holes, were 0.5 eV too low on average. About a fifth of the library was added after this comparison: most of its magnets, ordered alloys and semimetals, every crystal of over 24 atoms, and those with Pr, Nd or a noble gas. Eleven electron barriers with those metals, seven of them Cr's, were then 0.77 eV off, or 0.43 without Cr on BN, which was 2.2 eV too low. Three more were stopped unfinished.", "properties": {"electron barrier": {"bar": "missed, with an error in a change of substrate of 0.63 eV, against a bar of 0.40 and 1.31 for predicting no change", "least_change_taken_as_resolved": "0.65 eV"}, "hole barrier": {"bar": "missed, with an error in a change of substrate of 0.80 eV, against a bar of 0.40 and 1.71 for predicting no change", "least_change_taken_as_resolved": "0.8 eV"}}, "failed": {"a barrier's change between two metals on one substrate": "an error of 0.44 eV, against a bar of 0.40 and 0.38 for predicting no change", "work of separation": "an error in a change of 1.04 J/m², against a bar of 0.45 and 0.54 for predicting no change"}}, "known_limit": "Against measurements of liquid metals on crystals with a gap, this method's works of separation did worse than predicting no change. They are those of ideal, clean faces, and can be many times the measured ones, above all on diamond, SiC and nitrides. Our DFT code often warns that a k-mesh, which is shifted off Γ, lacks the crystal's symmetry. For 107 bulk crystals with that warning, the HSE06 gaps were within 0.1 eV of VASP's. Its effect on the slabs is untested.", "warnings": ["Nothing tests how far the two crystals would react in time, or whether this interface could be grown. Other faces, endings or oxygen contents can give very different values."], "caution": "Some of these results are doubtful; see the notes after them.", "substrate": {"formula": "Nb2O5", "space_group": "C2/c", "lattice_lengths_A": [12.77, 4.868, 5.545], "face": "(100)", "cells_in_the_ending": 1, "outer_planes_before_relaxing": "O₂, Nb₂ at 0.8 Å, O₂ at 1.2 Å, O₂ at 2.5 Å", "on_the_relaxed_bare_face": "each element's outermost atom lies at a depth of 0.0 Å for O and 0.9 Å for Nb", "hse06_gap_eV": 4.11, "r2scan_rvv10_gap_without_spin_orbit_coupling_eV": 3.09, "spin_orbit_coupling_included": true, "bare_ionisation_energy_eV": 8.81, "bare_electron_affinity_eV": 4.7}, "film": {"formula": "Mo2B", "space_group": "I4/mcm", "lattice_lengths_A": [5.533, 5.533, 4.753], "face": "(101)", "cells_in_the_ending": 1, "outer_planes_before_relaxing": "MoB, Mo at 0.6 Å, MoB at 1.9 Å, Mo at 2.4 Å", "on_the_relaxed_bare_face": "each element's outermost atom lies at a depth of 0.0 Å for Mo and 0.3 Å for B", "note": "The lattice lengths are the unstrained crystal's, and the bare levels the strained film's.", "bare_work_function_eV": 4.1}, "fit": "4 cells of Mo₂B(101) on 3 of Nb₂O₅(100), with [010] along [001], in 81.0 Å² and 210 atoms; the film is strained by +0.2% and +0.1% in the plane and +0.0% along its normal", "values": {"electron_barrier_eV": 0.58, "hole_barrier_eV": 3.53, "work_of_separation_J_per_m2": 2.29, "shortest_distance_across_A": 1.97, "interface_dipole_eV": -1.18}, "standard_errors": {}, "definitions": {"electron_barrier_eV": "The substrate's conduction edge less the Fermi level.", "hole_barrier_eV": "The Fermi level less the substrate's valence edge.", "work_of_separation_J_per_m2": "The energy to part the interface into two relaxed slabs, with the film still strained.", "shortest_distance_across_A": "The shortest distance between an atom of the substrate and one of the film.", "interface_dipole_eV": "How far joining raises the film's levels against the substrate's, from where a common vacuum level puts them."}, "search": ["the learned potential PET-MAD, with D3's dispersion, relaxed 32 placings, and has a work of separation of 2.21 J/m² for this one", "Nb₂O₅ ends, before relaxing and in one cell of its face, in O₂, Nb₂ at 0.8 Å, O₂ at 1.2 Å, O₂ at 2.5 Å", "Mo₂B ends, before relaxing and in one cell of its face, in MoB, Mo at 0.6 Å, MoB at 1.9 Å, Mo at 2.4 Å"], "other_endings": [], "bonding": "shortest distance across 1.97 Å (Mo–O, the film's atom first); contacts within 1.17 times their covalent radii and 0.7 Å of both atoms' shortest: Mo–O 11.1 per nm² at 1.97–2.22 Å, B–Nb 2.5 per nm² at 2.38–2.39 Å", "structure": {"cell_A": [[0.0, 5.545, 0.0], [-14.604, 0.0, 0.0], [0.0, 0.0, 44.8]], "symbols": "O O Nb Nb O O O O O O Nb Nb O O O O Nb Nb O O O O O O Nb Nb O O O O Nb Nb O O O O O O Nb Nb O O O O Nb Nb O O O O O O Nb Nb O O O O Nb Nb O O O O O O Nb Nb O O O O Nb Nb O O O O O O Nb Nb O O O O Nb Nb O O O O O O Nb Nb O O O O Nb Nb O O O O O O Nb Nb O O O O Nb Nb O O O O O O Nb Nb O O Mo B Mo Mo B Mo Mo B Mo Mo B Mo Mo B Mo Mo B Mo Mo B Mo Mo B Mo Mo B Mo Mo B Mo Mo B Mo Mo B Mo Mo B Mo Mo B Mo Mo B Mo Mo B Mo Mo B Mo Mo B Mo Mo B Mo Mo B Mo Mo B Mo Mo B Mo Mo B Mo Mo B Mo Mo B Mo Mo B Mo Mo B Mo Mo B Mo", "substrate_atoms": 126, "positions_from_the_learned_potential_A": [[-9.59, 5.12, 7.29], [-5.01, 2.35, 7.29], [-8.66, 3.54, 8.09], [-5.95, 0.77, 8.09], [-7.41, 2.12, 8.07], [-7.2, 4.9, 8.07], [-5.38, 0.87, 9.88], [-9.22, 3.64, 9.88], [-7.02, 2.78, 11.22], [-7.58, 0.01, 11.22], [-6.05, 1.32, 11.62], [-8.55, 4.09, 11.62], [-5.22, 4.97, 12.42], [-9.38, 2.2, 12.42], [-6.95, 1.14, 13.52], [-7.65, 3.91, 13.52], [-6.13, 4.81, 14.33], [-8.48, 2.03, 14.33], [-5.14, 3.34, 14.71], [-9.46, 0.57, 14.71], [-7.79, 2.5, 16.05], [-6.82, 5.27, 16.05], [-9.46, 4.43, 17.39], [-5.14, 1.66, 17.39], [-8.48, 2.97, 17.77], [-6.13, 0.19, 17.77], [-7.65, 1.09, 18.59], [-6.95, 3.86, 18.59], [-9.37, 2.81, 19.72], [-5.18, 0.04, 19.66], [-8.58, 0.91, 20.36], [-6.09, 3.66, 20.38], [-7.55, 5.04, 20.9], [-7.01, 2.23, 20.94], [-5.15, 4.22, 22.03], [-9.44, 1.44, 22.05], [-6.93, 0.77, 23.41], [-7.59, 3.56, 23.32], [-6.06, 4.61, 23.55], [-8.45, 1.83, 23.54], [-5.4, 2.9, 24.51], [-9.23, 0.13, 24.46], [-4.73, 5.12, 7.29], [-0.14, 2.35, 7.29], [-3.79, 3.54, 8.09], [-1.09, 0.77, 8.09], [-2.54, 2.12, 8.07], [-2.33, 4.9, 8.07], [-0.51, 0.87, 9.88], [-4.36, 3.64, 9.88], [-2.15, 2.78, 11.22], [-2.72, 0.01, 11.22], [-1.18, 1.32, 11.62], [-3.68, 4.09, 11.62], [-0.35, 4.97, 12.42], [-4.52, 2.2, 12.42], [-2.08, 1.14, 13.52], [-2.79, 3.91, 13.52], [-1.26, 4.81, 14.33], [-3.61, 2.03, 14.33], [-0.28, 3.34, 14.71], [-4.59, 0.57, 14.71], [-2.92, 2.5, 16.05], [-1.95, 5.27, 16.05], [-4.59, 4.43, 17.39], [-0.28, 1.66, 17.39], [-3.61, 2.97, 17.77], [-1.26, 0.19, 17.77], [-2.79, 1.09, 18.59], [-2.08, 3.86, 18.59], [-4.53, 2.79, 19.67], [-0.37, 0.03, 19.74], [-3.63, 0.9, 20.46], [-1.15, 3.69, 20.37], [-2.66, 5.04, 21.03], [-2.19, 2.28, 20.91], [-0.4, 4.16, 22.12], [-4.4, 1.29, 22.26], [-2.37, 0.5, 24.26], [-2.96, 3.3, 23.61], [-1.38, 4.35, 23.66], [-3.87, 1.68, 23.98], [-0.63, 2.87, 24.64], [-4.92, 0.04, 24.84], [-14.46, 5.12, 7.29], [-9.88, 2.35, 7.29], [-13.53, 3.54, 8.09], [-10.82, 0.77, 8.09], [-12.27, 2.12, 8.07], [-12.07, 4.9, 8.07], [-10.25, 0.87, 9.88], [-14.09, 3.64, 9.88], [-11.89, 2.78, 11.22], [-12.45, 0.01, 11.22], [-10.92, 1.32, 11.62], [-13.42, 4.09, 11.62], [-10.09, 4.97, 12.42], [-14.25, 2.2, 12.42], [-11.82, 1.14, 13.52], [-12.52, 3.91, 13.52], [-11.0, 4.81, 14.33], [-13.35, 2.03, 14.33], [-10.01, 3.34, 14.71], [-14.33, 0.57, 14.71], [-12.66, 2.5, 16.05], [-11.68, 5.27, 16.05], [-14.33, 4.43, 17.39], [-10.01, 1.66, 17.39], [-13.35, 2.97, 17.77], [-11.0, 0.19, 17.77], [-12.52, 1.09, 18.59], [-11.82, 3.86, 18.59], [-14.26, 2.75, 19.73], [-10.08, 5.52, 19.72], [-13.43, 0.94, 20.69], [-10.93, 3.71, 20.66], [-12.42, 4.99, 20.94], [-11.91, 2.22, 20.9], [-10.46, 4.04, 22.49], [-13.91, 1.32, 22.46], [-12.01, 0.31, 24.64], [-12.32, 3.04, 24.4], [-10.78, 4.36, 24.48], [-13.66, 1.53, 24.54], [-9.34, 2.76, 25.0], [-0.1, 5.37, 24.73], [-13.73, 0.29, 37.51], [-12.13, 4.14, 37.21], [-14.42, 3.22, 37.07], [-12.26, 2.23, 35.9], [-10.91, 4.15, 35.69], [-12.98, 5.11, 35.26], [-14.33, 3.16, 34.1], [-1.83, 4.13, 33.72], [-11.37, 3.2, 33.51], [-12.81, 5.06, 32.29], [-0.37, 4.11, 32.0], [-13.49, 2.28, 31.71], [-11.28, 3.2, 30.5], [-13.5, 4.13, 30.27], [-1.02, 3.15, 29.89], [-13.35, 2.3, 28.78], [-11.78, 4.17, 28.35], [-14.02, 4.96, 28.12], [-0.86, 3.16, 26.73], [-10.54, 4.17, 26.87], [-12.52, 3.18, 26.43], [-2.77, 3.06, 37.51], [-1.18, 1.37, 37.21], [-3.47, 0.44, 37.07], [-1.31, 5.0, 35.9], [-14.56, 1.38, 35.69], [-2.03, 2.34, 35.26], [-3.38, 0.38, 34.1], [-5.49, 1.35, 33.72], [-0.42, 0.43, 33.51], [-1.86, 2.29, 32.29], [-4.02, 1.34, 32.0], [-2.54, 5.05, 31.71], [-0.34, 0.42, 30.47], [-2.54, 1.35, 30.24], [-4.65, 0.39, 29.9], [-2.35, 5.1, 28.69], [-0.8, 1.34, 28.21], [-3.05, 2.25, 28.05], [-4.58, 0.38, 26.82], [-14.06, 1.34, 26.88], [-1.51, 0.31, 26.26], [-6.42, 0.29, 37.51], [-4.83, 4.14, 37.21], [-7.12, 3.22, 37.07], [-4.96, 2.23, 35.9], [-3.61, 4.15, 35.69], [-5.68, 5.11, 35.26], [-7.03, 3.16, 34.1], [-9.14, 4.13, 33.72], [-4.07, 3.2, 33.51], [-5.51, 5.06, 32.29], [-7.68, 4.11, 32.0], [-6.19, 2.28, 31.71], [-3.96, 3.19, 30.48], [-6.17, 4.13, 30.24], [-8.31, 3.17, 29.92], [-6.04, 2.31, 28.73], [-4.46, 4.15, 28.37], [-6.77, 5.0, 28.08], [-8.34, 3.15, 26.85], [-3.14, 4.13, 26.8], [-5.21, 3.14, 26.46], [-10.08, 3.06, 37.51], [-8.48, 1.37, 37.21], [-10.77, 0.44, 37.07], [-8.61, 5.0, 35.9], [-7.26, 1.38, 35.69], [-9.33, 2.34, 35.26], [-10.68, 0.38, 34.1], [-12.79, 1.35, 33.72], [-7.72, 0.43, 33.51], [-9.16, 2.29, 32.29], [-11.33, 1.34, 32.0], [-9.84, 5.05, 31.71], [-7.62, 0.42, 30.49], [-9.84, 1.35, 30.26], [-11.97, 0.39, 29.92], [-9.7, 5.1, 28.75], [-8.14, 1.38, 28.36], [-10.43, 2.23, 28.14], [-11.93, 0.44, 26.77], [-6.94, 1.36, 26.88], [-8.96, 0.41, 26.4]], "relaxed_positions_A": [[-9.59, 5.12, 7.29], [-5.01, 2.35, 7.29], [-8.66, 3.54, 8.09], [-5.95, 0.77, 8.09], [-7.41, 2.12, 8.07], [-7.2, 4.9, 8.07], [-5.38, 0.87, 9.88], [-9.22, 3.64, 9.88], [-7.02, 2.78, 11.22], [-7.58, 0.01, 11.22], [-6.05, 1.32, 11.62], [-8.55, 4.09, 11.62], [-5.22, 4.97, 12.42], [-9.38, 2.2, 12.42], [-6.95, 1.14, 13.52], [-7.65, 3.91, 13.52], [-6.13, 4.81, 14.33], [-8.48, 2.03, 14.33], [-5.14, 3.34, 14.71], [-9.46, 0.57, 14.71], [-7.79, 2.5, 16.05], [-6.82, 5.27, 16.05], [-9.46, 4.43, 17.39], [-5.14, 1.66, 17.39], [-8.48, 2.97, 17.77], [-6.13, 0.19, 17.77], [-7.65, 1.09, 18.59], [-6.95, 3.86, 18.59], [-9.36, 2.82, 19.69], [-5.19, 0.05, 19.64], [-8.59, 0.92, 20.39], [-6.07, 3.68, 20.4], [-7.55, 5.04, 20.89], [-7.01, 2.24, 20.92], [-5.16, 4.24, 22.01], [-9.42, 1.47, 22.04], [-6.95, 0.81, 23.43], [-7.55, 3.58, 23.35], [-6.06, 4.69, 23.56], [-8.48, 1.91, 23.57], [-5.36, 2.95, 24.51], [-9.26, 0.2, 24.45], [-4.73, 5.12, 7.29], [-0.14, 2.35, 7.29], [-3.79, 3.54, 8.09], [-1.09, 0.77, 8.09], [-2.54, 2.12, 8.07], [-2.33, 4.9, 8.07], [-0.51, 0.87, 9.88], [-4.36, 3.64, 9.88], [-2.15, 2.78, 11.22], [-2.72, 0.01, 11.22], [-1.18, 1.32, 11.62], [-3.68, 4.09, 11.62], [-0.35, 4.97, 12.42], [-4.52, 2.2, 12.42], [-2.08, 1.14, 13.52], [-2.79, 3.91, 13.52], [-1.26, 4.81, 14.33], [-3.61, 2.03, 14.33], [-0.28, 3.34, 14.71], [-4.59, 0.57, 14.71], [-2.92, 2.5, 16.05], [-1.95, 5.27, 16.05], [-4.59, 4.43, 17.39], [-0.28, 1.66, 17.39], [-3.61, 2.97, 17.77], [-1.26, 0.19, 17.77], [-2.79, 1.09, 18.59], [-2.08, 3.86, 18.59], [-4.52, 2.79, 19.66], [-0.36, 0.03, 19.71], [-3.67, 0.93, 20.52], [-1.14, 3.7, 20.4], [-2.67, 5.05, 20.99], [-2.18, 2.28, 20.89], [-0.4, 4.18, 22.11], [-4.39, 1.29, 22.28], [-2.34, 0.54, 24.23], [-2.95, 3.32, 23.58], [-1.4, 4.38, 23.67], [-3.86, 1.72, 24.06], [-0.59, 2.93, 24.63], [-4.88, 0.05, 24.8], [-14.46, 5.12, 7.29], [-9.88, 2.35, 7.29], [-13.53, 3.54, 8.09], [-10.82, 0.77, 8.09], [-12.27, 2.12, 8.07], [-12.07, 4.9, 8.07], [-10.25, 0.87, 9.88], [-14.09, 3.64, 9.88], [-11.89, 2.78, 11.22], [-12.45, 0.01, 11.22], [-10.92, 1.32, 11.62], [-13.42, 4.09, 11.62], [-10.09, 4.97, 12.42], [-14.25, 2.2, 12.42], [-11.82, 1.14, 13.52], [-12.52, 3.91, 13.52], [-11.0, 4.81, 14.33], [-13.35, 2.03, 14.33], [-10.01, 3.34, 14.71], [-14.33, 0.57, 14.71], [-12.66, 2.5, 16.05], [-11.68, 5.27, 16.05], [-14.33, 4.43, 17.39], [-10.01, 1.66, 17.39], [-13.35, 2.97, 17.77], [-11.0, 0.19, 17.77], [-12.52, 1.09, 18.59], [-11.82, 3.86, 18.59], [-14.25, 2.75, 19.71], [-10.08, 5.53, 19.71], [-13.43, 0.96, 20.69], [-10.9, 3.73, 20.69], [-12.41, 5.01, 20.94], [-11.91, 2.23, 20.9], [-10.41, 4.04, 22.47], [-13.93, 1.33, 22.43], [-12.0, 0.41, 24.62], [-12.34, 3.11, 24.41], [-10.8, 4.43, 24.53], [-13.68, 1.54, 24.55], [-9.38, 2.87, 24.94], [-0.08, 5.41, 24.68], [-13.73, 0.28, 37.52], [-12.13, 4.13, 37.22], [-14.42, 3.21, 37.08], [-12.26, 2.22, 35.91], [-10.91, 4.14, 35.7], [-12.98, 5.1, 35.27], [-14.33, 3.15, 34.11], [-1.83, 4.12, 33.73], [-11.37, 3.19, 33.52], [-12.81, 5.05, 32.3], [-0.37, 4.11, 32.01], [-13.49, 2.27, 31.72], [-11.28, 3.19, 30.49], [-13.51, 4.13, 30.3], [-1.03, 3.14, 29.9], [-13.36, 2.32, 28.8], [-11.8, 4.16, 28.35], [-14.04, 4.98, 28.13], [-0.88, 3.2, 26.74], [-10.56, 4.2, 26.88], [-12.52, 3.18, 26.43], [-2.77, 3.05, 37.52], [-1.18, 1.36, 37.22], [-3.47, 0.44, 37.08], [-1.31, 4.99, 35.91], [-14.56, 1.37, 35.7], [-2.03, 2.33, 35.27], [-3.38, 0.38, 34.11], [-5.48, 1.35, 33.73], [-0.41, 0.42, 33.52], [-1.86, 2.28, 32.3], [-4.02, 1.33, 32.01], [-2.54, 5.05, 31.72], [-0.35, 0.43, 30.47], [-2.55, 1.34, 30.25], [-4.65, 0.38, 29.91], [-2.36, 5.11, 28.69], [-0.83, 1.36, 28.23], [-3.06, 2.25, 28.04], [-4.55, 0.35, 26.83], [-14.11, 1.36, 26.9], [-1.49, 0.33, 26.26], [-6.42, 0.28, 37.52], [-4.83, 4.13, 37.22], [-7.12, 3.21, 37.08], [-4.96, 2.22, 35.91], [-3.6, 4.14, 35.7], [-5.68, 5.1, 35.27], [-7.03, 3.15, 34.11], [-9.14, 4.12, 33.73], [-4.07, 3.19, 33.52], [-5.51, 5.05, 32.3], [-7.67, 4.11, 32.01], [-6.19, 2.27, 31.72], [-3.96, 3.18, 30.47], [-6.17, 4.1, 30.23], [-8.31, 3.16, 29.92], [-6.05, 2.28, 28.71], [-4.47, 4.14, 28.38], [-6.77, 4.97, 28.05], [-8.34, 3.11, 26.86], [-3.14, 4.15, 26.8], [-5.24, 3.13, 26.47], [-10.07, 3.05, 37.52], [-8.48, 1.36, 37.22], [-10.77, 0.44, 37.08], [-8.61, 4.99, 35.91], [-7.26, 1.37, 35.7], [-9.33, 2.33, 35.27], [-10.68, 0.38, 34.11], [-12.79, 1.35, 33.73], [-7.72, 0.42, 33.52], [-9.16, 2.28, 32.3], [-11.33, 1.33, 32.01], [-9.84, 5.05, 31.72], [-7.61, 0.4, 30.48], [-9.84, 1.35, 30.27], [-11.97, 0.39, 29.94], [-9.71, 5.08, 28.76], [-8.15, 1.33, 28.34], [-10.43, 2.21, 28.12], [-11.94, 0.49, 26.82], [-6.93, 1.34, 26.85], [-8.95, 0.32, 26.4]], "largest_force_eV_per_A": 0.042}, "notes_on_the_results": {"warnings": ["Alone, the slab of Nb₂O₅ has states deep in its gap, as a face that isn't fully reconstructed does. Its bare levels, the dipole and the work may therefore be far from a real surface's, and so may the line-up where the crystals hardly bond."]}, "run_times": ["structure search with the learned potential PET-MAD and D3 (210 atoms): 619 s on 16 vCPUs (AMD EPYC).", "r²SCAN+rVV10 potentials and edges of a bulk crystal in our DFT code (14 atoms): 8 s on 16 vCPUs (Intel Xeon).", "HSE06 band edges of a bulk crystal in our DFT code (14 atoms): 19 s on 16 vCPUs (Intel Xeon).", "r²SCAN+rVV10 relaxation of a slab in our DFT code, 3 runs (84 to 210 atoms): 173 to 1,658 s each on 16 vCPUs (AMD EPYC, Intel Xeon).", "r²SCAN+rVV10 single point of a slab in our DFT code, 3 runs (84 to 210 atoms): 71 to 411 s each on 16 vCPUs (AMD EPYC)."]}